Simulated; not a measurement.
{"formula": "NbNi2TeSe", "space_group": "Pnma", "property": "Bader charges", "method": {"name": "r²SCAN+rVV10, with Bader's analysis of the density", "program": "our DFT code", "known_error": "In our tests on over 100 crystals, our DFT code's and VASP's mean charges of an element differed by 0.01 e in the median, and by about 0.3 e at most, in perchlorates, where our DFT code's match a calculation with all the electrons."}, "notes": ["A Bader charge is not an oxidation state: in a salt it's usually smaller, and in an alloy it also counts how the atoms share the space.", "Our own script averages the atoms' charges, and gives any maximum of the density on a bond between two like atoms of a non-metal or metalloid to those atoms.", "Electrons between the atoms, as in an electride, count as an atom's unless the density has a maximum there.", "The values leave out spin–orbit coupling."], "structure": {"cell": {"a": 6.388, "b": 3.555, "c": 16.305}, "sites": [["Ni", "4c", 0.1027, 0.25, 0.1801], ["Ni", "4c", 0.2154, 0.25, 0.3208], ["Nb", "4c", 0.0913, 0.25, 0.7203], ["Te", "4c", 0.0909, 0.25, 0.9004], ["Se", "4c", 0.409, 0.25, 0.0999]], "relaxed_in": "r²SCAN+rVV10", "starting_structure": "a guess, made by putting other elements into another crystal's structure, and relaxing or resizing it with learned potentials"}, "values": {"mean_charges_e": {"Ni": -0.33, "Nb": 1.4, "Te": -0.09, "Se": -0.64}, "mean_basin_volumes_Å3": {"Ni": 12.3, "Nb": 13.4, "Te": 28.4, "Se": 26.1}}, "ground_state": {"method": "r²SCAN+rVV10", "program": "our DFT code", "energy_above_hull_meV_per_atom": 8, "magnetic_order": "none"}, "run_times": {"this_property": ["Our DFT code, r²SCAN+rVV10 single point with Bader charges (20 atoms, 224 k-points): 59 s on 16 vCPUs (Intel Xeon)."]}}